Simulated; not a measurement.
{"reaction": "Hf(CH3O)(MeCp)2(CH3) + SiH3NHSiH3 → Hf(N(SiH3)2)(MeCp)2(CH3) + CH3OH", "site": "SiH3NHSiH3 stands for an imide bridge. The surface is silicon nitride.", "what": "Exchange. It breaks Hf–O and H–N, and makes Hf–N and H–O.", "abbreviations": {"MeCp": "methylcyclopentadienyl, C6H7"}, "about": "In area-selective deposition, unwanted growth often starts at a few sites or flaws of the surface that should stay bare. This is one first reaction at such a site, of a precursor, a fragment of one, an inhibitor, a co-reactant or a by-product. The second reactant is a small molecule that stands for one site of a surface, and its other groups only cap the bonds that would go on into the solid. It's free in the gas, so it lacks the solid's stiffness, crowding and neighbouring sites, and a cap that bends round and binds can set a value or a trend. Each molecule is taken as a monomer, though some dimerise, as many of Al's do. The entropies and rates are those of two free molecules, so they don't give a chance of sticking to a surface. The reaction was listed by rule, so the same pair may react faster in another way, and its molecules may never have been made. A complex may be held by a cap, and needn't be the lowest. Formulas show which atoms were joined at the start, and no multiple bonds.", "method": {"program": "PySCF 2.15.1, in Gaussian basis sets with density fitting. Elements beyond Kr have scalar-relativistic core potentials, and lighter ones no relativity.", "search": "The learned potential OrbMol-v2 searched each molecule's shapes, conformers and spins. It sought the path from random guesses with the bonds half made, and by drawing the free molecules together, and followed each saddle down on both sides. Isomers of one complex are taken to interconvert freely.", "structures": "The lowest few forms of each molecule and the lowest path's saddles were relaxed in ωB97X-D3(BJ), in def2-TZVP with def2-SVP on C and H. So were that path's intermediates, and the reactants' complex and the deepest one where the potential binds them by over 34 kJ/mol, in one whole spin. That functional also gave the harmonic vibrations (by finite differences), the dipoles, the Mayer bond orders and the Hirshfeld charges, whose free atoms are spherical, spin-restricted Hartree–Fock ones.", "energies": "Single points on those structures in def2-TZVPD, with no counterpoise correction. ωB97M-V is the main method, and each molecule has the spin that is lowest in it. Open shells are unrestricted, and so is a singlet saddle, pair's complex or molecule with a partly filled d shell, where ωB97X-D3(BJ) finds that lower. Those states were tested for stability only in that functional, from which the others start. The d⁰ molecules of Cr, Ru and Os were tested too, unless a doubt says otherwise, but are taken as open shells only where all four functionals prefer that by 8 kJ/mol or more, since exact exchange favours it. Other singlet molecules are restricted and untested. r²SCAN has no exact exchange, and usually puts barriers too low. Spin–orbit coupling is left out, but for the levels of free O, OH and halogen atoms, which are from separate first-order PBE0 runs in our DFT code.", "thermal_terms": "Ideal gases at 1 bar, of rigid rotors with unscaled harmonic vibrations, each in one conformer. The entropy of modes under about 100 cm⁻¹ is damped by Grimme's formula. All the methods share these terms.", "rates": "Transition-state theory from the free reactants over each saddle, with Eckart's tunnelling. That is in series with their meeting, as hard spheres 5 Å across, and with the products' parting, by detailed balance with such a meeting (or for a single product, with its falling apart at kT/h). They're forward rates, in the limit of high pressure, with any complex in a steady state. An error of 10 kJ/mol changes one eightfold at 300 °C. The shared entropies' error can be tenfold too, and isn't in the spread."}, "known_errors": ["Against measurements on small molecules, ωB97M-V missed three of our five marks. Its reaction enthalpies are off by 7 kJ/mol on average (8%) in 27 cases with no transition metal, which passed, and by 20 (24%) in 14 with one, which missed. Its 16 rates of abstraction are off threefold on average, which passed. Its 12 other rates are off twentyfold, and their changes between like cases by 106%, which missed. The worst are its only two of transition metals: Ti(NMe2)4 with NH3 is ten million times too slow, for no known reason, and Fe(CO)4 with H2, which changes spin, 20,000 times too fast. Its 20 activation energies are off by 7 kJ/mol (42%), which missed. In that order CCSD(T), which lacks that Ti case, is off by 6%, 16%, elevenfold, eightfold and 21%. Four more cases have no calculated rate. Nearly all the rates are of silanes and germanes, and none is of Mo, W, Ru, Rh or Ir, nor of an exchange between centres, a silylation, an addition to an oxo or a transfer of O.", "In 47 random cases with a rate, most of them small, a separate search from other random starts gave one over ten times higher in 1 (2%), by 300,000 times, and over ten times lower in 2.", "DFT refines only the potential's lowest saddle for a stage, unless that fails. ", "No site's model was checked against a measurement on a surface. So a small difference between two sites may be chance."], "molecules": {"Hf(CH3O)(MeCp)2(CH3)": {"spin": "singlet", "reacting_bonds": ["Hf–O 1.95 Å, order 1.03"], "charges_e": ["Hf +0.56"], "dipole_D": 1.67, "symmetry_number": 1}, "SiH3NHSiH3": {"spin": "singlet", "reacting_bonds": ["H–N 1.01 Å, order 0.91"], "dipole_D": 0.92, "symmetry_number": 2}, "Hf(N(SiH3)2)(MeCp)2(CH3)": {"spin": "singlet", "reacting_bonds": ["Hf–N 2.10 Å, order 0.83"], "charges_e": ["Hf +0.57"], "dipole_D": 2.67, "symmetry_number": 1}, "CH3OH": {"spin": "singlet", "reacting_bonds": ["H–O 0.96 Å, order 0.98"], "dipole_D": 1.78, "symmetry_number": 1}}, "reaction_enthalpy_at_298_K_kJ_mol": {"ωB97M-V": 39.6, "PW6B95-D3(BJ)": 32.2, "PBE0-D3(BJ)": 36.9, "r²SCAN-D4": 49.3, "range": "17.1 kJ/mol, 43% of their mean size", "signs": "agree"}, "of_which_zero_point_kJ_mol": 5.1, "reaction_entropy_at_298_K_J_mol_K": -43.2, "ωB97M-V_reaction_free_energy_at_1_bar_kJ_mol": {"100 °C": 55.0, "200 °C": 58.3, "300 °C": 61.4, "400 °C": 64.5}, "paths": [{"whole_spin": "singlet", "tries": 184, "path": "The lowest found. A lower one may exist.", "stages": [{"saddle_between": "the reactants' complex and the products' complex, by descents on the potential, whose saddle is like this one", "imaginary_mode_cm-1": "836i", "enthalpy_over_the_free_reactants_at_298_K_kJ_mol": {"ωB97M-V": 50.8, "PW6B95-D3(BJ)": 45.8, "PBE0-D3(BJ)": 46.8, "r²SCAN-D4": 52.6, "range": "6.8 kJ/mol, 14% of their mean size", "signs": "agree"}, "of_which_zero_point_kJ_mol": 3.0, "entropy_at_298_K_J_mol_K": -232.1, "parting": ["Hf–O 2.27 Å, order 0.55", "H–N 1.29 Å, order 0.37"], "forming": ["Hf–N 2.40 Å, order 0.48", "H–O 1.17 Å, order 0.48"], "charge_on_the_first_reactants_atoms_e": 0.13, "structure_Å": "Hf 0.00 0.00 0.00; C 0.67 -1.24 1.81; H 1.39 -0.72 2.46; H 1.14 -2.20 1.52; H -0.19 -1.51 2.45; C 3.42 0.49 1.11; H 3.53 -0.44 1.68; H 3.01 1.26 1.79; H 4.43 0.83 0.81; C 2.55 0.28 -0.10; C 2.25 -0.97 -0.70; H 2.54 -1.94 -0.32; C 1.50 -0.73 -1.87; H 1.10 -1.49 -2.54; C 1.33 0.68 -2.00; H 0.80 1.19 -2.80; C 2.00 1.29 -0.92; H 2.07 2.36 -0.75; C -3.13 1.81 -0.66; H -2.83 2.16 -1.66; H -3.85 2.53 -0.25; H -3.63 0.84 -0.77; C -1.94 1.71 0.25; C -1.87 0.97 1.46; H -2.66 0.35 1.87; C -0.64 1.26 2.10; H -0.31 0.87 3.05; C 0.08 2.13 1.26; H 1.07 2.55 1.47; C -0.72 2.40 0.11; H -0.46 3.05 -0.72; C -1.56 -0.08 -3.10; H -0.77 -0.60 -3.67; H -1.48 1.00 -3.34; H -2.53 -0.44 -3.47; O -1.45 -0.29 -1.72; Si -0.47 -3.55 -0.36; H -1.24 -4.42 -1.29; H 0.89 -3.39 -0.94; H -0.35 -4.27 0.93; N -1.27 -2.03 -0.16; H -1.54 -1.34 -1.22; Si -2.72 -2.21 0.76; H -3.27 -3.58 0.56; H -2.53 -2.03 2.22; H -3.75 -1.23 0.30"}], "lowest_complexes_found": [{"what": "the reactants' complex", "enthalpy_over_the_free_reactants_at_298_K_kJ_mol": {"ωB97M-V": -33.1, "PW6B95-D3(BJ)": -31.8, "PBE0-D3(BJ)": -33.0, "r²SCAN-D4": -29.5, "range": "3.6 kJ/mol, 11% of their mean size", "signs": "agree"}, "entropy_at_298_K_J_mol_K": -169.3, "parting": ["Hf–O 1.99 Å, order 0.87", "H–N 1.02 Å, order 0.88"], "forming": ["Hf–N 4.26 Å, order 0.00", "H–O 1.94 Å, order 0.04"], "charge_on_the_first_reactants_atoms_e": 0.09}]}], "rates": {"°C": [100, 200, 300, 400], "log10_rate_constant_cm3_per_molecule_and_s": {"ωB97M-V": [-25.3, -23.6, -22.4, -21.6], "PW6B95-D3(BJ)": [-24.6, -23.1, -22.0, -21.2], "PBE0-D3(BJ)": [-24.8, -23.2, -22.1, -21.2], "r²SCAN-D4": [-25.6, -23.8, -22.6, -21.7], "range": [1.0, 0.7, 0.6, 0.5]}, "ωB97M-V_log10_chance_per_collision": [-15.8, -14.1, -13.0, -12.1], "ωB97M-V_limited_at_300_°C_by": "a saddle", "ωB97M-V_tunnelling_factor_at_the_highest_saddle": [1.6, 1.3, 1.2, 1.2]}, "run_times": ["search over shapes, conformers and spins, with the learned potential OrbMol-v2, 2 runs (36 to 40 atoms): 297 to 339 s each on 16 vCPUs (AMD EPYC).", "ωB97X-D3(BJ) relaxations and vibrations, and single points in four functionals, in PySCF (36 atoms): 8,254 s on 16 vCPUs (AMD EPYC).", "search over shapes, conformers and spins, with the learned potential OrbMol-v2, 2 runs (6 to 10 atoms): 12 to 15 s each on 4 vCPUs (AMD EPYC).", "ωB97X-D3(BJ) relaxations and vibrations, and single points in four functionals, in PySCF, 2 runs (6 to 10 atoms): 31 to 154 s each on 4 vCPUs (AMD EPYC, Intel Xeon).", "ωB97X-D3(BJ) relaxations and vibrations, and single points in four functionals, in PySCF (40 atoms): 6,165 s on 32 vCPUs (AMD EPYC).", "search for a reaction's path, with the learned potential OrbMol-v2 (46 atoms): 5,611 s on 16 vCPUs (AMD EPYC).", "ωB97X-D3(BJ) saddle search and vibrations, and single points in four functionals, in PySCF (46 atoms): 12,282 s on 32 vCPUs (Intel Xeon).", "ωB97X-D3(BJ) relaxation of a complex, its vibrations, and single points in four functionals, in PySCF (46 atoms): 11,639 s on 32 vCPUs (AMD EPYC).", "search for a reaction's path, with the learned potential OrbMol-v2 (46 atoms): 3,714 s on 32 vCPUs (AMD EPYC)."]}